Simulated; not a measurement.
{"series": "Thermal ALD from Ti(N(CH3)2)2Cl2 and Al(C2H5)3", "what_changes": "the film or its face", "about": "These values are gathered from the members' own records, and the series may have further members that aren't given here. A pair of members is compared in the methods that have both. The methods disagree on it if two put it in opposite orders, each by more than any stated margin, and it's otherwise too close to tell if one is within that margin. Signs are counted likewise. A percentage is null where the mean size is within the margin. Agreement between methods doesn't show that they're right.", "quantities": [{"quantity": "the lowest temperature at which the precursor by itself goes on depositing its metal, or a carbide, nitride, oxide or phosphide of it, in K", "methods_and_checks": ["Our own mean-field simulations of thermal ALD on one face of the film, every 25 °C from 50 to 650 °C, with rate constants from plane-wave DFT: rev-vdW-DF2's structures and vibrations, and each functional's single points. Doses are 10 Pa of the precursor for 2 s and 100 Pa of each co-reactant for 10 s. optB88-vdW is close kin to rev-vdW-DF2, and RPBE has no dispersion, which can give a molecule a false barrier to landing. The model has only the film's own surface and buries free carbon only where a quantity says so, so it can miss the decomposition that ends a real window. It assumes that by-products never return, so that an uphill cycle can run, that a dose of Si or B limits itself, and that just one layer of a compound film can react in a cycle, and mixes freely. It also assumes that H and a co-reactant's own species don't crowd the precursor's, though in DFT's layers they do. Many windows rest on that, so a note gives rev-vdW-DF2's value with shared crowding where it differs. Each cycle has its own list of steps, whose choice can change a carbon-bearing precursor's growth hundreds of times, and decide whether there is any. A full layer can jam, since a step's products need their whole size in it, which can give a false lack of growth. Growth can be very sensitive to those sizes: making one residue 7% smaller cut one cycle's a hundredfold, and giving fragments that differ only in H their own sizes, in place of one, moved some onsets by over 200 K, in several functionals alike. Growth counts as the film's where it's near its composition, the precursor doesn't go on depositing with its residues, and no one foreign solid stays favoured, with over one atom a nm² of its foreign elements on the face, through all the doses (in unlimited growth, the precursor's) of the last cycle, or of most of the last ones where they swing. One usually is after some dose, so a real film may be impure. Growth doesn't count as self-limited where a longer dose of the precursor, or of a co-reactant with Al or Zn, was found to raise the deposit steeply, to several layers. All four functionals put every checked deposition from a halide, a carbonyl or RuO4 too far uphill, by about half of its enthalpy's mean size, so a lack of growth, or etching, may be false even where they agree. This model missed our pass mark against published processes (70% of each outcome right, and temperatures within 50 K, better than guessing their median and 75% in order). So did an earlier version, whose cases guided its changes. It ran at its own doses, on flat faces, and is fitted to no case, but wasn't built blind to any. Growth counted, self-limited or not, at any temperature that the paper tried, unless one foreign solid stayed favoured. The figures are rev-vdW-DF2's. Its new cases are too few for a pass. Of 6 processes that grew the metal, it grew it in 3, but all of those are just old cases with one more dose. In 6 that grew an oxide or a nitride, it grew no metal, but nothing else either. For 7 precursors, its temperatures of decomposition were a mean 219 K from the published ones (42% of the absolute temperature; +162 K with its sign), or 120 K (23%; +40 K) if their carbon can become graphite, against 85 K for guessing their median. Many of the published ones are only upper bounds, and one is disputed. On the old cases, which are no test of the changes, it grew the metal in 19 of the 24 that did (RPBE in 4, and rev-vdW-DF2 in 2 if every adsorbate crowds every other), and wrongly in 3 of the 11 that didn't. It was off by 78 K (16%; +58 K) in 18 lowest reported temperatures of growth, against 47 K for guessing, and by 267 K (50%; +255 K) in 8 of decomposition, or 126 K (24%; +37 K) with graphite, against 86 K. Temperatures outside 50 to 650 °C count as those ends, and without graphite 9 of the 15 precursors didn't decompose below 650 °C. Most of the processes that grew the metal burn the ligands of Ru, Rh or Ir, and none confirms the model's growth from a chloride, or of a silicide or an aluminide. The model also missed our pass mark on published processes for Co, Cu, Ni, Pt, W and four nitrides, with no silicide or aluminide among them. They were listed beforehand, but the model was then changed after runs on closely related cycles, and a few weren't calculated. In rev-vdW-DF2 it grew the metal in 13 of 15 that did (7 if every adsorbate crowds every other, and 4 in RPBE), though two of those were only a Cu precursor's own decomposition. The count stayed at 13 until more of nitrogen's steps were added, which made it 14, but that came after these results had been seen, so the gain is no test. It grew the metal in just 2 of 12 more that had been set aside as poorer tests. It grew a conducting nitride in 2 of 10 that did, and only from 450 °C. Of 28 that gave an oxide, another nitride or nothing, it wrongly grew the conductor in 11 (4 with that crowding), and nothing in 14. With O₂ or O₃ as the only co-reactant, all 12 processes of Co, Cu, Ni and W really gave oxides, but it gave the metal in 7. It was off by a mean 122 K (23% of the absolute temperature; +89 K with its sign) in 11 lowest reported temperatures of growth, most of all on the nitrides, against 79 K for guessing their median. In 11 temperatures of decomposition, many only bounds and none on Cu or Ni, it was off by 264 K (51%; +264 K), or 135 K (26%; +84 K) with graphite, against 66 K. Those figures count as 650 °C the 2 that didn't grow below that, and the 7 that didn't decompose (1 with graphite)."], "members": [{"member": "Al₃Ti(110)", "note": "No temperature can be given in RPBE. Any metal from the precursor by itself grows at this compound face's rates, though it would soon cover the face, so such growth may be false. The precursor's carbon has no sink in the model's main runs, so any that stays shuts the face, and limits the growth by assumption. A lack of deposition by the precursor alone, or a window's upper end, is therefore no sign that it's stable. In the other limit, if its carbon can also become graphite with no barrier, which may be too easy, the precursor alone first goes on depositing at 300 °C in rev-vdW-DF2. Only bare C atoms and chains become graphite, so any other fragments can jam the face, and delay that by over 100 K. Near or below the simulated amounts of C*, DFT's layers rebuild the face or react, so their saturation is unsure, and a real face may go on reacting.", "rev-vdW-DF2": 598.0, "r²SCAN+rVV10": 623.0, "optB88-vdW": 598.0}, {"member": "γ-TiAl(110)", "note": "No temperature can be given in r²SCAN+rVV10 and RPBE. With shared crowding, 648 K. Any metal from the precursor by itself grows at this compound face's rates, though it would soon cover the face, so such growth may be false. The precursor's carbon has no sink in the model's main runs, so any that stays shuts the face, and limits the growth by assumption. A lack of deposition by the precursor alone, or a window's upper end, is therefore no sign that it's stable. In the other limit, if its carbon can also become graphite with no barrier, which may be too easy, the precursor alone first goes on depositing at 400 °C in rev-vdW-DF2. Only bare C atoms and chains become graphite, so any other fragments can jam the face, and delay that by over 100 K. Near or below the simulated amounts of C*, DFT's layers rebuild the face or react, so their saturation is unsure, and a real face may go on reacting.", "rev-vdW-DF2": 873.0, "optB88-vdW": 773.0}], "agreement": {"margin": 25.0, "all methods": {"on_each_member's_sign": {"agree": 2, "disagree": 0}, "on_each_pair's_order": {"agree": 1, "disagree": 0}}, "optB88-vdW against rev-vdW-DF2": {"on_each_member's_sign": {"agree": 2, "disagree": 0}, "on_each_pair's_order": {"agree": 1, "disagree": 0}, "mean_difference": -50.0, "mean_absolute_difference_as_percent_of_the_mean_size": 6.8, "mean_absolute_difference_in_changes_between_members_as_percent_of_their_mean_size": 36.4}}}, {"quantity": "the lowest temperature at which one dose of the precursor by itself leaves a C atom a nm² in broken ligands, in K", "methods_and_checks": ["Our own mean-field simulations of thermal ALD on one face of the film, every 25 °C from 50 to 650 °C, with rate constants from plane-wave DFT: rev-vdW-DF2's structures and vibrations, and each functional's single points. Doses are 10 Pa of the precursor for 2 s and 100 Pa of each co-reactant for 10 s. optB88-vdW is close kin to rev-vdW-DF2, and RPBE has no dispersion, which can give a molecule a false barrier to landing. The model has only the film's own surface and buries free carbon only where a quantity says so, so it can miss the decomposition that ends a real window. It assumes that by-products never return, so that an uphill cycle can run, that a dose of Si or B limits itself, and that just one layer of a compound film can react in a cycle, and mixes freely. It also assumes that H and a co-reactant's own species don't crowd the precursor's, though in DFT's layers they do. Many windows rest on that, so a note gives rev-vdW-DF2's value with shared crowding where it differs. Each cycle has its own list of steps, whose choice can change a carbon-bearing precursor's growth hundreds of times, and decide whether there is any. A full layer can jam, since a step's products need their whole size in it, which can give a false lack of growth. Growth can be very sensitive to those sizes: making one residue 7% smaller cut one cycle's a hundredfold, and giving fragments that differ only in H their own sizes, in place of one, moved some onsets by over 200 K, in several functionals alike. Growth counts as the film's where it's near its composition, the precursor doesn't go on depositing with its residues, and no one foreign solid stays favoured, with over one atom a nm² of its foreign elements on the face, through all the doses (in unlimited growth, the precursor's) of the last cycle, or of most of the last ones where they swing. One usually is after some dose, so a real film may be impure. Growth doesn't count as self-limited where a longer dose of the precursor, or of a co-reactant with Al or Zn, was found to raise the deposit steeply, to several layers. All four functionals put every checked deposition from a halide, a carbonyl or RuO4 too far uphill, by about half of its enthalpy's mean size, so a lack of growth, or etching, may be false even where they agree. This model missed our pass mark against published processes (70% of each outcome right, and temperatures within 50 K, better than guessing their median and 75% in order). So did an earlier version, whose cases guided its changes. It ran at its own doses, on flat faces, and is fitted to no case, but wasn't built blind to any. Growth counted, self-limited or not, at any temperature that the paper tried, unless one foreign solid stayed favoured. The figures are rev-vdW-DF2's. Its new cases are too few for a pass. Of 6 processes that grew the metal, it grew it in 3, but all of those are just old cases with one more dose. In 6 that grew an oxide or a nitride, it grew no metal, but nothing else either. For 7 precursors, its temperatures of decomposition were a mean 219 K from the published ones (42% of the absolute temperature; +162 K with its sign), or 120 K (23%; +40 K) if their carbon can become graphite, against 85 K for guessing their median. Many of the published ones are only upper bounds, and one is disputed. On the old cases, which are no test of the changes, it grew the metal in 19 of the 24 that did (RPBE in 4, and rev-vdW-DF2 in 2 if every adsorbate crowds every other), and wrongly in 3 of the 11 that didn't. It was off by 78 K (16%; +58 K) in 18 lowest reported temperatures of growth, against 47 K for guessing, and by 267 K (50%; +255 K) in 8 of decomposition, or 126 K (24%; +37 K) with graphite, against 86 K. Temperatures outside 50 to 650 °C count as those ends, and without graphite 9 of the 15 precursors didn't decompose below 650 °C. Most of the processes that grew the metal burn the ligands of Ru, Rh or Ir, and none confirms the model's growth from a chloride, or of a silicide or an aluminide. The model also missed our pass mark on published processes for Co, Cu, Ni, Pt, W and four nitrides, with no silicide or aluminide among them. They were listed beforehand, but the model was then changed after runs on closely related cycles, and a few weren't calculated. In rev-vdW-DF2 it grew the metal in 13 of 15 that did (7 if every adsorbate crowds every other, and 4 in RPBE), though two of those were only a Cu precursor's own decomposition. The count stayed at 13 until more of nitrogen's steps were added, which made it 14, but that came after these results had been seen, so the gain is no test. It grew the metal in just 2 of 12 more that had been set aside as poorer tests. It grew a conducting nitride in 2 of 10 that did, and only from 450 °C. Of 28 that gave an oxide, another nitride or nothing, it wrongly grew the conductor in 11 (4 with that crowding), and nothing in 14. With O₂ or O₃ as the only co-reactant, all 12 processes of Co, Cu, Ni and W really gave oxides, but it gave the metal in 7. It was off by a mean 122 K (23% of the absolute temperature; +89 K with its sign) in 11 lowest reported temperatures of growth, most of all on the nitrides, against 79 K for guessing their median. In 11 temperatures of decomposition, many only bounds and none on Cu or Ni, it was off by 264 K (51%; +264 K), or 135 K (26%; +84 K) with graphite, against 66 K. Those figures count as 650 °C the 2 that didn't grow below that, and the 7 that didn't decompose (1 with graphite)."], "members": [{"member": "Al₃Ti(110)", "note": "None up to 923 K in RPBE. Perhaps lower in rev-vdW-DF2, r²SCAN+rVV10 and optB88-vdW. With shared crowding, 398 K. Any metal from the precursor by itself grows at this compound face's rates, though it would soon cover the face, so such growth may be false. The precursor's carbon has no sink in the model's main runs, so any that stays shuts the face, and limits the growth by assumption. A lack of deposition by the precursor alone, or a window's upper end, is therefore no sign that it's stable. In the other limit, if its carbon can also become graphite with no barrier, which may be too easy, the precursor alone first goes on depositing at 300 °C in rev-vdW-DF2. Only bare C atoms and chains become graphite, so any other fragments can jam the face, and delay that by over 100 K. Near or below the simulated amounts of C*, DFT's layers rebuild the face or react, so their saturation is unsure, and a real face may go on reacting.", "rev-vdW-DF2": 323.0, "r²SCAN+rVV10": 323.0, "optB88-vdW": 323.0}, {"member": "γ-TiAl(110)", "note": "None up to 923 K in RPBE. Perhaps lower in rev-vdW-DF2, r²SCAN+rVV10 and optB88-vdW. Any metal from the precursor by itself grows at this compound face's rates, though it would soon cover the face, so such growth may be false. The precursor's carbon has no sink in the model's main runs, so any that stays shuts the face, and limits the growth by assumption. A lack of deposition by the precursor alone, or a window's upper end, is therefore no sign that it's stable. In the other limit, if its carbon can also become graphite with no barrier, which may be too easy, the precursor alone first goes on depositing at 400 °C in rev-vdW-DF2. Only bare C atoms and chains become graphite, so any other fragments can jam the face, and delay that by over 100 K. Near or below the simulated amounts of C*, DFT's layers rebuild the face or react, so their saturation is unsure, and a real face may go on reacting.", "rev-vdW-DF2": 323.0, "r²SCAN+rVV10": 323.0, "optB88-vdW": 323.0}], "agreement": {"margin": 25.0, "all methods": {"on_each_member's_sign": {"agree": 2, "disagree": 0}, "on_each_pair's_order": {"agree": 0, "disagree": 0, "too_close_to_tell": 1}}, "r²SCAN+rVV10 against rev-vdW-DF2": {"on_each_member's_sign": {"agree": 2, "disagree": 0}, "on_each_pair's_order": {"agree": 0, "disagree": 0, "too_close_to_tell": 1}, "mean_difference": 0.0, "mean_absolute_difference_as_percent_of_the_mean_size": 0.0, "mean_absolute_difference_in_changes_between_members_as_percent_of_their_mean_size": null}, "optB88-vdW against rev-vdW-DF2": {"on_each_member's_sign": {"agree": 2, "disagree": 0}, "on_each_pair's_order": {"agree": 0, "disagree": 0, "too_close_to_tell": 1}, "mean_difference": 0.0, "mean_absolute_difference_as_percent_of_the_mean_size": 0.0, "mean_absolute_difference_in_changes_between_members_as_percent_of_their_mean_size": null}}}, {"quantity": "the lowest temperature at which the precursor by itself goes on depositing if its carbon can also become graphite with no barrier, in K", "methods_and_checks": ["Our own mean-field simulations of thermal ALD on one face of the film, every 25 °C from 50 to 650 °C, with rate constants from plane-wave DFT: rev-vdW-DF2's structures and vibrations, and each functional's single points. Doses are 10 Pa of the precursor for 2 s and 100 Pa of each co-reactant for 10 s. optB88-vdW is close kin to rev-vdW-DF2, and RPBE has no dispersion, which can give a molecule a false barrier to landing. The model has only the film's own surface and buries free carbon only where a quantity says so, so it can miss the decomposition that ends a real window. It assumes that by-products never return, so that an uphill cycle can run, that a dose of Si or B limits itself, and that just one layer of a compound film can react in a cycle, and mixes freely. It also assumes that H and a co-reactant's own species don't crowd the precursor's, though in DFT's layers they do. Many windows rest on that, so a note gives rev-vdW-DF2's value with shared crowding where it differs. Each cycle has its own list of steps, whose choice can change a carbon-bearing precursor's growth hundreds of times, and decide whether there is any. A full layer can jam, since a step's products need their whole size in it, which can give a false lack of growth. Growth can be very sensitive to those sizes: making one residue 7% smaller cut one cycle's a hundredfold, and giving fragments that differ only in H their own sizes, in place of one, moved some onsets by over 200 K, in several functionals alike. Growth counts as the film's where it's near its composition, the precursor doesn't go on depositing with its residues, and no one foreign solid stays favoured, with over one atom a nm² of its foreign elements on the face, through all the doses (in unlimited growth, the precursor's) of the last cycle, or of most of the last ones where they swing. One usually is after some dose, so a real film may be impure. Growth doesn't count as self-limited where a longer dose of the precursor, or of a co-reactant with Al or Zn, was found to raise the deposit steeply, to several layers. All four functionals put every checked deposition from a halide, a carbonyl or RuO4 too far uphill, by about half of its enthalpy's mean size, so a lack of growth, or etching, may be false even where they agree. This model missed our pass mark against published processes (70% of each outcome right, and temperatures within 50 K, better than guessing their median and 75% in order). So did an earlier version, whose cases guided its changes. It ran at its own doses, on flat faces, and is fitted to no case, but wasn't built blind to any. Growth counted, self-limited or not, at any temperature that the paper tried, unless one foreign solid stayed favoured. The figures are rev-vdW-DF2's. Its new cases are too few for a pass. Of 6 processes that grew the metal, it grew it in 3, but all of those are just old cases with one more dose. In 6 that grew an oxide or a nitride, it grew no metal, but nothing else either. For 7 precursors, its temperatures of decomposition were a mean 219 K from the published ones (42% of the absolute temperature; +162 K with its sign), or 120 K (23%; +40 K) if their carbon can become graphite, against 85 K for guessing their median. Many of the published ones are only upper bounds, and one is disputed. On the old cases, which are no test of the changes, it grew the metal in 19 of the 24 that did (RPBE in 4, and rev-vdW-DF2 in 2 if every adsorbate crowds every other), and wrongly in 3 of the 11 that didn't. It was off by 78 K (16%; +58 K) in 18 lowest reported temperatures of growth, against 47 K for guessing, and by 267 K (50%; +255 K) in 8 of decomposition, or 126 K (24%; +37 K) with graphite, against 86 K. Temperatures outside 50 to 650 °C count as those ends, and without graphite 9 of the 15 precursors didn't decompose below 650 °C. Most of the processes that grew the metal burn the ligands of Ru, Rh or Ir, and none confirms the model's growth from a chloride, or of a silicide or an aluminide. The model also missed our pass mark on published processes for Co, Cu, Ni, Pt, W and four nitrides, with no silicide or aluminide among them. They were listed beforehand, but the model was then changed after runs on closely related cycles, and a few weren't calculated. In rev-vdW-DF2 it grew the metal in 13 of 15 that did (7 if every adsorbate crowds every other, and 4 in RPBE), though two of those were only a Cu precursor's own decomposition. The count stayed at 13 until more of nitrogen's steps were added, which made it 14, but that came after these results had been seen, so the gain is no test. It grew the metal in just 2 of 12 more that had been set aside as poorer tests. It grew a conducting nitride in 2 of 10 that did, and only from 450 °C. Of 28 that gave an oxide, another nitride or nothing, it wrongly grew the conductor in 11 (4 with that crowding), and nothing in 14. With O₂ or O₃ as the only co-reactant, all 12 processes of Co, Cu, Ni and W really gave oxides, but it gave the metal in 7. It was off by a mean 122 K (23% of the absolute temperature; +89 K with its sign) in 11 lowest reported temperatures of growth, most of all on the nitrides, against 79 K for guessing their median. In 11 temperatures of decomposition, many only bounds and none on Cu or Ni, it was off by 264 K (51%; +264 K), or 135 K (26%; +84 K) with graphite, against 66 K. Those figures count as 650 °C the 2 that didn't grow below that, and the 7 that didn't decompose (1 with graphite)."], "members": [{"member": "Al₃Ti(110)", "note": "No temperature can be given in RPBE. Any metal from the precursor by itself grows at this compound face's rates, though it would soon cover the face, so such growth may be false. The precursor's carbon has no sink in the model's main runs, so any that stays shuts the face, and limits the growth by assumption. A lack of deposition by the precursor alone, or a window's upper end, is therefore no sign that it's stable. In the other limit, if its carbon can also become graphite with no barrier, which may be too easy, the precursor alone first goes on depositing at 300 °C in rev-vdW-DF2. Only bare C atoms and chains become graphite, so any other fragments can jam the face, and delay that by over 100 K. Near or below the simulated amounts of C*, DFT's layers rebuild the face or react, so their saturation is unsure, and a real face may go on reacting.", "rev-vdW-DF2": 573.0, "r²SCAN+rVV10": 598.0, "optB88-vdW": 573.0}, {"member": "γ-TiAl(110)", "note": "No temperature can be given in RPBE. With shared crowding, 623 K. Any metal from the precursor by itself grows at this compound face's rates, though it would soon cover the face, so such growth may be false. The precursor's carbon has no sink in the model's main runs, so any that stays shuts the face, and limits the growth by assumption. A lack of deposition by the precursor alone, or a window's upper end, is therefore no sign that it's stable. In the other limit, if its carbon can also become graphite with no barrier, which may be too easy, the precursor alone first goes on depositing at 400 °C in rev-vdW-DF2. Only bare C atoms and chains become graphite, so any other fragments can jam the face, and delay that by over 100 K. Near or below the simulated amounts of C*, DFT's layers rebuild the face or react, so their saturation is unsure, and a real face may go on reacting.", "rev-vdW-DF2": 673.0, "r²SCAN+rVV10": 798.0, "optB88-vdW": 648.0}], "agreement": {"margin": 25.0, "all methods": {"on_each_member's_sign": {"agree": 2, "disagree": 0}, "on_each_pair's_order": {"agree": 1, "disagree": 0}}, "r²SCAN+rVV10 against rev-vdW-DF2": {"on_each_member's_sign": {"agree": 2, "disagree": 0}, "on_each_pair's_order": {"agree": 1, "disagree": 0}, "mean_difference": 75.0, "mean_absolute_difference_as_percent_of_the_mean_size": 12.0, "mean_absolute_difference_in_changes_between_members_as_percent_of_their_mean_size": 100.0}, "optB88-vdW against rev-vdW-DF2": {"on_each_member's_sign": {"agree": 2, "disagree": 0}, "on_each_pair's_order": {"agree": 1, "disagree": 0}, "mean_difference": -12.5, "mean_absolute_difference_as_percent_of_the_mean_size": 2.0, "mean_absolute_difference_in_changes_between_members_as_percent_of_their_mean_size": 25.0}}}, {"quantity": "the width of the film's window of self-limited growth up to 400 °C, in K (25 for each temperature in it)", "methods_and_checks": ["Our own mean-field simulations of thermal ALD on one face of the film, every 25 °C from 50 to 650 °C, with rate constants from plane-wave DFT: rev-vdW-DF2's structures and vibrations, and each functional's single points. Doses are 10 Pa of the precursor for 2 s and 100 Pa of each co-reactant for 10 s. optB88-vdW is close kin to rev-vdW-DF2, and RPBE has no dispersion, which can give a molecule a false barrier to landing. The model has only the film's own surface and buries free carbon only where a quantity says so, so it can miss the decomposition that ends a real window. It assumes that by-products never return, so that an uphill cycle can run, that a dose of Si or B limits itself, and that just one layer of a compound film can react in a cycle, and mixes freely. It also assumes that H and a co-reactant's own species don't crowd the precursor's, though in DFT's layers they do. Many windows rest on that, so a note gives rev-vdW-DF2's value with shared crowding where it differs. Each cycle has its own list of steps, whose choice can change a carbon-bearing precursor's growth hundreds of times, and decide whether there is any. A full layer can jam, since a step's products need their whole size in it, which can give a false lack of growth. Growth can be very sensitive to those sizes: making one residue 7% smaller cut one cycle's a hundredfold, and giving fragments that differ only in H their own sizes, in place of one, moved some onsets by over 200 K, in several functionals alike. Growth counts as the film's where it's near its composition, the precursor doesn't go on depositing with its residues, and no one foreign solid stays favoured, with over one atom a nm² of its foreign elements on the face, through all the doses (in unlimited growth, the precursor's) of the last cycle, or of most of the last ones where they swing. One usually is after some dose, so a real film may be impure. Growth doesn't count as self-limited where a longer dose of the precursor, or of a co-reactant with Al or Zn, was found to raise the deposit steeply, to several layers. All four functionals put every checked deposition from a halide, a carbonyl or RuO4 too far uphill, by about half of its enthalpy's mean size, so a lack of growth, or etching, may be false even where they agree. This model missed our pass mark against published processes (70% of each outcome right, and temperatures within 50 K, better than guessing their median and 75% in order). So did an earlier version, whose cases guided its changes. It ran at its own doses, on flat faces, and is fitted to no case, but wasn't built blind to any. Growth counted, self-limited or not, at any temperature that the paper tried, unless one foreign solid stayed favoured. The figures are rev-vdW-DF2's. Its new cases are too few for a pass. Of 6 processes that grew the metal, it grew it in 3, but all of those are just old cases with one more dose. In 6 that grew an oxide or a nitride, it grew no metal, but nothing else either. For 7 precursors, its temperatures of decomposition were a mean 219 K from the published ones (42% of the absolute temperature; +162 K with its sign), or 120 K (23%; +40 K) if their carbon can become graphite, against 85 K for guessing their median. Many of the published ones are only upper bounds, and one is disputed. On the old cases, which are no test of the changes, it grew the metal in 19 of the 24 that did (RPBE in 4, and rev-vdW-DF2 in 2 if every adsorbate crowds every other), and wrongly in 3 of the 11 that didn't. It was off by 78 K (16%; +58 K) in 18 lowest reported temperatures of growth, against 47 K for guessing, and by 267 K (50%; +255 K) in 8 of decomposition, or 126 K (24%; +37 K) with graphite, against 86 K. Temperatures outside 50 to 650 °C count as those ends, and without graphite 9 of the 15 precursors didn't decompose below 650 °C. Most of the processes that grew the metal burn the ligands of Ru, Rh or Ir, and none confirms the model's growth from a chloride, or of a silicide or an aluminide. The model also missed our pass mark on published processes for Co, Cu, Ni, Pt, W and four nitrides, with no silicide or aluminide among them. They were listed beforehand, but the model was then changed after runs on closely related cycles, and a few weren't calculated. In rev-vdW-DF2 it grew the metal in 13 of 15 that did (7 if every adsorbate crowds every other, and 4 in RPBE), though two of those were only a Cu precursor's own decomposition. The count stayed at 13 until more of nitrogen's steps were added, which made it 14, but that came after these results had been seen, so the gain is no test. It grew the metal in just 2 of 12 more that had been set aside as poorer tests. It grew a conducting nitride in 2 of 10 that did, and only from 450 °C. Of 28 that gave an oxide, another nitride or nothing, it wrongly grew the conductor in 11 (4 with that crowding), and nothing in 14. With O₂ or O₃ as the only co-reactant, all 12 processes of Co, Cu, Ni and W really gave oxides, but it gave the metal in 7. It was off by a mean 122 K (23% of the absolute temperature; +89 K with its sign) in 11 lowest reported temperatures of growth, most of all on the nitrides, against 79 K for guessing their median. In 11 temperatures of decomposition, many only bounds and none on Cu or Ni, it was off by 264 K (51%; +264 K), or 135 K (26%; +84 K) with graphite, against 66 K. Those figures count as 650 °C the 2 that didn't grow below that, and the 7 that didn't decompose (1 with graphite)."], "members": [{"member": "Al₃Ti(110)", "note": "Any metal from the precursor by itself grows at this compound face's rates, though it would soon cover the face, so such growth may be false. The precursor's carbon has no sink in the model's main runs, so any that stays shuts the face, and limits the growth by assumption. A lack of deposition by the precursor alone, or a window's upper end, is therefore no sign that it's stable. In the other limit, if its carbon can also become graphite with no barrier, which may be too easy, the precursor alone first goes on depositing at 300 °C in rev-vdW-DF2. Only bare C atoms and chains become graphite, so any other fragments can jam the face, and delay that by over 100 K. Near or below the simulated amounts of C*, DFT's layers rebuild the face or react, so their saturation is unsure, and a real face may go on reacting.", "rev-vdW-DF2": 0.0, "r²SCAN+rVV10": 0.0, "optB88-vdW": 0.0, "RPBE": 0.0}, {"member": "γ-TiAl(110)", "note": "Any metal from the precursor by itself grows at this compound face's rates, though it would soon cover the face, so such growth may be false. The precursor's carbon has no sink in the model's main runs, so any that stays shuts the face, and limits the growth by assumption. A lack of deposition by the precursor alone, or a window's upper end, is therefore no sign that it's stable. In the other limit, if its carbon can also become graphite with no barrier, which may be too easy, the precursor alone first goes on depositing at 400 °C in rev-vdW-DF2. Only bare C atoms and chains become graphite, so any other fragments can jam the face, and delay that by over 100 K. Near or below the simulated amounts of C*, DFT's layers rebuild the face or react, so their saturation is unsure, and a real face may go on reacting.", "rev-vdW-DF2": 0.0, "r²SCAN+rVV10": 0.0, "optB88-vdW": 0.0, "RPBE": 0.0}], "agreement": {"margin": 25.0, "all methods but RPBE": {"on_each_member's_sign": {"agree": 0, "disagree": 0, "too_close_to_tell": 2}, "on_each_pair's_order": {"agree": 0, "disagree": 0, "too_close_to_tell": 1}}, "all methods": {"on_each_member's_sign": {"agree": 0, "disagree": 0, "too_close_to_tell": 2}, "on_each_pair's_order": {"agree": 0, "disagree": 0, "too_close_to_tell": 1}}, "r²SCAN+rVV10 against rev-vdW-DF2": {"on_each_member's_sign": {"agree": 0, "disagree": 0, "too_close_to_tell": 2}, "on_each_pair's_order": {"agree": 0, "disagree": 0, "too_close_to_tell": 1}, "mean_difference": 0.0, "mean_absolute_difference_as_percent_of_the_mean_size": null, "mean_absolute_difference_in_changes_between_members_as_percent_of_their_mean_size": null}, "optB88-vdW against rev-vdW-DF2": {"on_each_member's_sign": {"agree": 0, "disagree": 0, "too_close_to_tell": 2}, "on_each_pair's_order": {"agree": 0, "disagree": 0, "too_close_to_tell": 1}, "mean_difference": 0.0, "mean_absolute_difference_as_percent_of_the_mean_size": null, "mean_absolute_difference_in_changes_between_members_as_percent_of_their_mean_size": null}, "RPBE against rev-vdW-DF2": {"on_each_member's_sign": {"agree": 0, "disagree": 0, "too_close_to_tell": 2}, "on_each_pair's_order": {"agree": 0, "disagree": 0, "too_close_to_tell": 1}, "mean_difference": 0.0, "mean_absolute_difference_as_percent_of_the_mean_size": null, "mean_absolute_difference_in_changes_between_members_as_percent_of_their_mean_size": null}}}]}